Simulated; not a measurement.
{"series": "Adsorption of the hydrides of Si, P, S and Cl on Si₀.₅Ge₀.₅(100)-(2×1), with one H on each dimer atom, beyond DFT", "what_changes": "the element", "about": "These values are gathered from the members' own records, and the series may have further members that aren't given here. A pair of members is compared in the methods that have both. The methods disagree on it if two put it in opposite orders, each by more than any stated margin, and it's otherwise too close to tell if one is within that margin. Signs are counted likewise. A percentage is null where the mean size is within the margin. Agreement between methods doesn't show that they're right.", "quantities": [{"quantity": "adsorption energy, in eV", "methods_and_checks": ["Plane-wave PAW DFT, with one adsorbate in a periodic slab's cell. A learned potential proposed the poses, r²SCAN+rVV10 relaxed the best, and the other functionals took its lowest structure, which they relaxed again on metals and left as it was elsewhere, so another form may be lower in them. Each value is for the lowest structure found in which the adsorbate stays whole, counted from the clean slab and the free adsorbate, and is negative for binding. A member that reacted in every start, or in effect in its lowest structure, is missing. Reactions weren't searched for and no barrier was calculated, so a member with no remark on a lower product may be only metastable too. Members can also differ in their cell, as each one's coverage shows, and unlike surfaces in their slab's thickness and in how fully they're ended. The methods beyond DFT are single points on r²SCAN+rVV10's structures. The RPA takes the whole slab and PBEsol's orbitals, and rSE adds renormalised single excitations. A CCSD(T)-corrected value is RPA+rSE's on the slab, or failing that r²SCAN+rVV10's, plus CCSD(T)'s difference from it on a capped cluster."], "members": [{"member": "SiH4", "note": "0.8 per nm²; no bond to the surface; in r²SCAN+rVV10 its class is unchecked against measurements; in RPA+rSE its class is unchecked against measurements", "RPA+rSE": -0.22, "RPA": -0.17, "r²SCAN+rVV10": -0.2, "rev-vdW-DF2": -0.2, "RPBE-D3": -0.2, "HSE06-D3": -0.31, "ωB97M-V": -0.28}, {"member": "PH3", "note": "0.8 per nm²; no bond to the surface; in r²SCAN+rVV10 its class is unchecked against measurements; in RPA+rSE its class is unchecked against measurements", "RPA+rSE": -0.25, "RPA": -0.19, "r²SCAN+rVV10": -0.23, "rev-vdW-DF2": -0.22, "RPBE-D3": -0.2, "HSE06-D3": -0.34, "ωB97M-V": -0.31}, {"member": "H2S", "note": "0.8 per nm²; no bond to the surface; in r²SCAN+rVV10 its class is unchecked against measurements; in RPA+rSE its class is unchecked against measurements", "RPA+rSE": -0.24, "RPA": -0.17, "r²SCAN+rVV10": -0.22, "rev-vdW-DF2": -0.21, "RPBE-D3": -0.22, "HSE06-D3": -0.3, "ωB97M-V": -0.27}, {"member": "HCl", "note": "0.8 per nm²; no bond to the surface; in r²SCAN+rVV10 its class is unchecked against measurements; in RPA+rSE its class is unchecked against measurements", "RPA+rSE": -0.2, "RPA": -0.14, "r²SCAN+rVV10": -0.2, "rev-vdW-DF2": -0.19, "RPBE-D3": -0.19, "HSE06-D3": -0.25, "ωB97M-V": -0.22}], "agreement": {"margin": 0.05, "all methods": {"on_each_member's_sign": {"agree": 4, "disagree": 0}, "on_each_pair's_order": {"agree": 0, "disagree": 0, "too_close_to_tell": 6}}, "RPA against RPA+rSE": {"on_each_member's_sign": {"agree": 4, "disagree": 0}, "on_each_pair's_order": {"agree": 0, "disagree": 0, "too_close_to_tell": 6}, "mean_difference": 0.06, "mean_absolute_difference_as_percent_of_the_mean_size": 26.4, "mean_absolute_difference_in_changes_between_members_as_percent_of_their_mean_size": null}, "r²SCAN+rVV10 against RPA+rSE": {"on_each_member's_sign": {"agree": 4, "disagree": 0}, "on_each_pair's_order": {"agree": 0, "disagree": 0, "too_close_to_tell": 6}, "mean_difference": 0.015, "mean_absolute_difference_as_percent_of_the_mean_size": 6.6, "mean_absolute_difference_in_changes_between_members_as_percent_of_their_mean_size": null}, "rev-vdW-DF2 against RPA+rSE": {"on_each_member's_sign": {"agree": 4, "disagree": 0}, "on_each_pair's_order": {"agree": 0, "disagree": 0, "too_close_to_tell": 6}, "mean_difference": 0.0225, "mean_absolute_difference_as_percent_of_the_mean_size": 9.9, "mean_absolute_difference_in_changes_between_members_as_percent_of_their_mean_size": null}, "RPBE-D3 against RPA+rSE": {"on_each_member's_sign": {"agree": 4, "disagree": 0}, "on_each_pair's_order": {"agree": 0, "disagree": 0, "too_close_to_tell": 6}, "mean_difference": 0.025, "mean_absolute_difference_as_percent_of_the_mean_size": 11.0, "mean_absolute_difference_in_changes_between_members_as_percent_of_their_mean_size": null}, "HSE06-D3 against RPA+rSE": {"on_each_member's_sign": {"agree": 4, "disagree": 0}, "on_each_pair's_order": {"agree": 0, "disagree": 0, "too_close_to_tell": 6}, "mean_difference": -0.0725, "mean_absolute_difference_as_percent_of_the_mean_size": 31.9, "mean_absolute_difference_in_changes_between_members_as_percent_of_their_mean_size": null}, "ωB97M-V against RPA+rSE": {"on_each_member's_sign": {"agree": 4, "disagree": 0}, "on_each_pair's_order": {"agree": 0, "disagree": 0, "too_close_to_tell": 6}, "mean_difference": -0.0425, "mean_absolute_difference_as_percent_of_the_mean_size": 18.7, "mean_absolute_difference_in_changes_between_members_as_percent_of_their_mean_size": null}}}]}